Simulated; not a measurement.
{"material": "Cmc2₁ Zn₂PN₃(100) on I4/mmm Ba₂ZrO₄(110)", "family": "junctions of semiconductors and insulators", "design": {"substrate": "Ba2ZrO4", "film": "Zn2PN3", "fit": 1}, "method": "One abrupt interface between two stoichiometric slabs in vacuum, at 0 K, with the film strained to the substrate. Indices are on the axes of each space group's standard setting. Each crystal was relaxed beforehand in r²SCAN+rVV10 in VASP. The learned potential PET-MAD ranked its faces and endings, and with D3 chose the arrangement, and but for magnetic metals and some other magnets set the film's thinning and inner displacements and each slab's far face, which DFT holds as they are. r²SCAN+rVV10 in our DFT code (PAW, 480 eV, dipole correction) relaxed up to 6 Å on each side of the interface, and the same atoms of each slab alone, for up to three pairs of endings. The values are those of the pair with the highest work of separation less the cost of its two cuts, which is the potential's less what the bare slabs gain in DFT. Band edges are those of the unstrained bulk crystals in HSE06, plus any spin–orbit shift from r²SCAN in VASP, lined up by the atoms' potentials in each slab's middle, and followed to the interface along any field there.", "check_against_measurements": {"summary": "The valence offsets were compared with published measurements on 103 pairs, whatever face was measured, and the conduction offsets on 40, many of them derived from measured gaps. They were 0.91 and 0.93 eV off (root mean square). Half of the valence offsets were within 0.38 eV, but 19 missed by over 1 eV, and the worst by 3.9 eV. Sorted afterwards, those with a face that is said to be made neutral by a partly filled plane, or with a warning of a field, did no better than predicting no change, and those with a gap of over 6 eV were about 1.2 eV off. The work and the dipole are unchecked. About a fifth of the library was added after this comparison: most of its magnets, ordered alloys and semimetals, every crystal of over 24 atoms, and those with Pr, Nd or a noble gas.", "properties": {"valence offset": {"bar": "missed, with a mean error in a change of 0.92 eV, against a bar of 0.35 and 1.76 for predicting no change", "least_change_taken_as_resolved": "0.95 eV"}, "conduction offset": {"bar": "missed, with a mean error in a change of 0.70 eV, against a bar of 0.35 and 1.42 for predicting no change", "least_change_taken_as_resolved": "0.95 eV"}}}, "known_limit": "Our DFT code often warns that a k-mesh, which is shifted off Γ, lacks the crystal's symmetry. For 107 bulk crystals with that warning, the HSE06 gaps were within 0.1 eV of VASP's. Its effect on the slabs is untested.", "warnings": ["Nothing tests how far the two crystals would react in time, or whether this interface could be grown. Other faces, endings or oxygen contents can give very different values."], "caution": "Some of these results are doubtful; see the notes after them.", "substrate": {"formula": "Ba2ZrO4", "space_group": "I4/mmm", "lattice_lengths_A": [4.182, 4.182, 13.431], "face": "(110)", "cells_in_the_ending": 1, "outer_planes_before_relaxing": "O, Ba₂ZrO₂ at 1.5 Å, O₂ at 3.0 Å (the cut goes through a plane of O₂, and leaves it partly filled, with O)", "on_the_relaxed_bare_face": "each element's outermost atom lies at a depth of 0.0 Å for O, 1.1 Å for Zr and 1.1 Å for Ba", "hse06_gap_eV": 4.61, "r2scan_rvv10_gap_without_spin_orbit_coupling_eV": 3.61, "spin_orbit_coupling_included": true, "bare_ionisation_energy_eV": 6.25, "bare_electron_affinity_eV": 1.64}, "film": {"formula": "Zn2PN3", "space_group": "Cmc2_1", "lattice_lengths_A": [9.309, 5.438, 4.92], "face": "(100)", "cells_in_the_ending": 1, "outer_planes_before_relaxing": "Zn₂N₂, P₂N₂ at 1.5 Å, Zn₂N₂ at 3.0 Å", "on_the_relaxed_bare_face": "each element's outermost atom lies at a depth of 0.0 Å for N, 0.1 Å for Zn and 1.4 Å for P", "note": "The lattice lengths are the unstrained crystal's, and the bare levels the strained film's.", "hse06_gap_eV": 4.21, "r2scan_rvv10_gap_without_spin_orbit_coupling_eV": 3.13, "spin_orbit_coupling_included": true, "bare_ionisation_energy_eV": 6.04, "bare_electron_affinity_eV": 1.82}, "fit": "3 cells of Zn₂PN₃(100) on 2 of Ba₂ZrO₄(110), with [01-1] along [1-1-1], in 79.4 Å² and 242 atoms; the film is strained by +0.1% and −1.1% in the plane and +0.5% along its normal", "values": {"valence_offset_eV": 1.17, "conduction_offset_eV": 0.77, "work_of_separation_J_per_m2": 1.3, "shortest_distance_across_A": 1.93, "interface_dipole_eV": 0.96, "alignment": "staggered (type II), with the lower conduction edge in Ba₂ZrO₄ and the higher valence edge in Zn₂PN₃"}, "standard_errors": {}, "definitions": {"valence_offset_eV": "The film's valence edge less the substrate's.", "conduction_offset_eV": "The film's conduction edge less the substrate's.", "work_of_separation_J_per_m2": "The energy to part the interface into two relaxed slabs, with the film still strained.", "shortest_distance_across_A": "The shortest distance between an atom of the substrate and one of the film.", "interface_dipole_eV": "How far joining raises the film's levels against the substrate's, from where a common vacuum level puts them."}, "search": ["the learned potential PET-MAD, with D3's dispersion, relaxed 32 placings, and has a work of separation of 1.30 J/m² for this one", "Ba₂ZrO₄ ends, before relaxing and in one cell of its face, in O, Ba₂ZrO₂ at 1.5 Å, O₂ at 3.0 Å (the cut goes through a plane of O₂, and leaves it partly filled, with O)", "Zn₂PN₃ ends, before relaxing and in one cell of its face, in Zn₂N₂, P₂N₂ at 1.5 Å, Zn₂N₂ at 3.0 Å"], "other_endings": [], "bonding": "shortest distance across 1.93 Å (Zn–O, the film's atom first); contacts within 1.17 times their covalent radii and 0.7 Å of both atoms' shortest: Zn–O 6.3 per nm² at 1.93–2.06 Å, N–Zr 2.5 per nm² at 2.34–2.42 Å, N–Ba 5.0 per nm² at 2.70–2.78 Å, Zn–Ba 1.3 per nm² at 3.38 Å", "structure": {"cell_A": [[2.957, 6.715, 0.0], [-8.871, 6.715, 0.0], [0.0, 0.0, 51.84]], "symbols": "O Ba Ba Zr O O O O Ba Ba Zr O O O O Ba Ba Zr O O O O Ba Ba Zr O O O O Ba Ba Zr O O O O Ba Ba Zr O O O O Ba Ba Zr O O O O Ba Ba Zr O O O O Ba Ba Zr O O O O Ba Ba Zr O O O O Ba Ba Zr O O O O Ba Ba Zr O O O O Ba Ba Zr O O O O Ba Ba Zr O O O Zn Zn N N P P N N N N Zn Zn Zn Zn N N P P N N N N Zn Zn Zn Zn N N P P N N N N Zn Zn Zn Zn N N P P N N N N Zn Zn Zn Zn N N P P N N N N Zn Zn Zn Zn N N P P N N N N Zn Zn Zn Zn N N P P N N N N Zn Zn Zn Zn N N P P N N N N Zn Zn Zn Zn N N P P N N N N Zn Zn Zn Zn N N P P N N N N Zn Zn Zn Zn N N P P N N N N Zn Zn Zn Zn N N P P N N N N Zn Zn", "substrate_atoms": 98, "positions_from_the_learned_potential_A": [[-4.88, 6.72, 6.77], [-0.13, 4.67, 7.85], [-6.04, 8.77, 7.85], [2.68, 6.72, 7.82], [0.18, 2.02, 7.81], [-5.73, 11.41, 7.79], [-7.26, 6.72, 9.19], [-4.28, 6.71, 9.49], [-5.9, 11.46, 10.81], [0.01, 1.98, 10.81], [-5.94, 6.72, 10.77], [-5.91, 8.84, 10.76], [-0.0, 4.59, 10.76], [-4.44, 6.72, 12.28], [-7.39, 6.72, 12.28], [-0.0, 4.73, 13.75], [-5.91, 8.7, 13.75], [-8.87, 6.72, 13.75], [0.0, 2.12, 13.75], [-5.91, 11.31, 13.75], [-7.39, 6.72, 15.23], [-4.44, 6.72, 15.23], [-5.91, 11.45, 16.71], [0.0, 1.98, 16.71], [-5.91, 6.72, 16.71], [-5.91, 8.83, 16.71], [-0.0, 4.6, 16.71], [-4.44, 6.72, 18.19], [-7.39, 6.72, 18.19], [-0.0, 4.73, 19.67], [-5.91, 8.7, 19.67], [0.0, 0.0, 19.67], [0.0, 2.12, 19.67], [-5.91, 11.31, 19.67], [-7.39, 6.72, 21.15], [-4.44, 6.72, 21.15], [-6.02, 11.51, 22.47], [0.12, 1.96, 22.68], [-5.92, 6.56, 22.66], [-5.86, 8.78, 22.79], [0.09, 4.7, 22.7], [-4.33, 6.51, 24.05], [-7.38, 6.51, 24.04], [0.18, 4.88, 25.49], [-6.08, 8.0, 25.69], [-0.8, 0.88, 26.0], [0.43, 2.34, 25.43], [-5.85, 12.65, 26.48], [-4.97, 5.36, 26.41], [1.03, 6.72, 6.77], [-6.04, 4.67, 7.85], [-0.13, 8.77, 7.85], [-3.23, 6.72, 7.82], [-2.77, 8.74, 7.81], [-2.77, 4.7, 7.79], [-1.35, 6.72, 9.19], [1.64, 6.71, 9.49], [-2.94, 4.74, 10.81], [-2.95, 8.69, 10.81], [-0.03, 6.72, 10.77], [0.0, 8.84, 10.76], [-5.92, 4.59, 10.76], [1.48, 6.72, 12.28], [-1.48, 6.72, 12.28], [-5.91, 4.73, 13.75], [0.0, 8.7, 13.75], [-2.96, 6.72, 13.75], [-2.96, 8.83, 13.75], [-2.96, 4.6, 13.75], [-1.48, 6.72, 15.23], [1.48, 6.72, 15.23], [-2.96, 4.73, 16.71], [-2.96, 8.7, 16.71], [-0.0, 6.72, 16.71], [-0.0, 8.83, 16.71], [-5.91, 4.6, 16.71], [1.48, 6.72, 18.19], [-1.48, 6.72, 18.19], [-5.91, 4.73, 19.67], [-0.0, 8.7, 19.67], [-2.96, 6.72, 19.67], [-2.96, 8.83, 19.67], [-2.96, 4.6, 19.67], [-1.48, 6.72, 21.15], [1.48, 6.72, 21.15], [-2.83, 4.72, 22.56], [-3.08, 8.6, 22.54], [-0.06, 6.86, 22.72], [-0.11, 8.9, 22.5], [-3.04, 11.2, 22.55], [1.51, 6.99, 24.14], [-1.55, 6.86, 24.19], [-4.11, 11.12, 25.46], [-1.0, 9.24, 25.55], [-3.23, 6.21, 25.74], [-3.47, 8.33, 26.11], [-2.32, 4.48, 25.46], [0.25, 7.44, 26.59], [1.45, 4.91, 44.98], [-5.04, 10.03, 44.98], [-6.94, 9.76, 45.06], [-5.97, 12.9, 45.07], [-8.08, 6.13, 43.71], [-7.46, 9.09, 43.71], [-4.23, 11.37, 43.68], [-0.08, 5.19, 43.68], [-5.98, 12.89, 42.33], [-6.93, 9.77, 42.33], [-4.98, 10.15, 42.1], [1.33, 4.95, 42.1], [-5.08, 12.79, 40.55], [-7.45, 9.04, 40.55], [-4.46, 10.89, 40.34], [0.42, 5.07, 40.34], [1.3, 5.01, 39.0], [-5.0, 10.19, 38.99], [-6.69, 10.26, 38.99], [2.39, 6.3, 38.99], [0.42, 5.07, 37.65], [-4.46, 10.89, 37.65], [-7.45, 9.04, 37.45], [-5.08, 12.79, 37.45], [1.32, 4.96, 35.87], [-4.99, 10.16, 35.86], [-6.93, 9.77, 35.66], [-5.99, 12.9, 35.66], [-8.07, 6.13, 34.32], [-7.47, 9.07, 34.32], [-4.22, 11.38, 34.32], [-0.07, 5.19, 34.32], [-5.99, 12.9, 32.97], [-6.91, 9.78, 32.99], [-4.97, 10.16, 32.76], [1.33, 4.96, 32.78], [-5.08, 12.78, 31.21], [-7.44, 9.03, 31.25], [-4.46, 10.89, 30.98], [0.42, 5.03, 31.02], [1.26, 4.98, 29.64], [-4.96, 10.19, 29.61], [-6.67, 10.26, 29.65], [2.34, 6.29, 29.65], [0.36, 4.99, 28.32], [-4.39, 10.82, 28.26], [-7.58, 8.92, 28.54], [-5.04, 12.68, 28.25], [-5.44, 7.15, 44.98], [-3.06, 5.55, 44.98], [-4.97, 5.29, 45.06], [-4.0, 8.42, 45.07], [-3.15, 8.36, 43.71], [-5.49, 4.61, 43.71], [-2.26, 6.89, 43.68], [-6.98, 7.43, 43.68], [-4.0, 8.41, 42.33], [-4.96, 5.29, 42.33], [-3.01, 5.67, 42.1], [-5.57, 7.19, 42.1], [-3.11, 8.31, 40.55], [-5.48, 4.57, 40.55], [-2.49, 6.41, 40.34], [-6.48, 7.3, 40.34], [-5.6, 7.25, 39.0], [-3.03, 5.72, 38.99], [-4.71, 5.78, 38.99], [-4.51, 8.54, 38.99], [-6.48, 7.3, 37.65], [-2.49, 6.41, 37.65], [-5.48, 4.57, 37.45], [-3.11, 8.31, 37.45], [-5.58, 7.2, 35.87], [-3.02, 5.68, 35.86], [-4.96, 5.29, 35.66], [-4.02, 8.42, 35.66], [-3.14, 8.37, 34.32], [-5.49, 4.6, 34.32], [-2.25, 6.9, 34.32], [-6.97, 7.42, 34.32], [-4.01, 8.41, 32.97], [-4.94, 5.29, 32.98], [-3.01, 5.7, 32.73], [-5.57, 7.19, 32.78], [-3.12, 8.31, 31.18], [-5.47, 4.56, 31.2], [-2.48, 6.42, 30.93], [-6.47, 7.29, 31.02], [-5.62, 7.24, 29.64], [-3.04, 5.74, 29.57], [-4.73, 5.79, 29.65], [-4.52, 8.53, 29.63], [-6.53, 7.32, 28.32], [-2.54, 6.38, 28.17], [-5.38, 4.56, 28.15], [-3.14, 8.35, 28.07], [-3.47, 2.67, 44.98], [-1.09, 1.07, 44.98], [-0.04, 7.53, 45.06], [-2.02, 3.94, 45.07], [-1.18, 3.89, 43.71], [-0.56, 6.85, 43.71], [-0.29, 2.41, 43.68], [-2.05, 9.67, 43.68], [-2.03, 3.93, 42.33], [-0.03, 7.53, 42.33], [-1.04, 1.19, 42.1], [-0.65, 9.43, 42.1], [-1.14, 3.84, 40.55], [-0.55, 6.81, 40.55], [-0.52, 1.93, 40.34], [-1.55, 9.54, 40.34], [-3.63, 2.77, 39.0], [-1.06, 1.24, 38.99], [0.21, 8.02, 38.99], [-2.53, 4.07, 38.99], [-1.55, 9.54, 37.65], [-0.52, 1.93, 37.65], [-0.55, 6.8, 37.45], [-1.14, 3.84, 37.45], [-0.65, 9.44, 35.87], [-1.05, 1.21, 35.86], [-0.03, 7.53, 35.66], [-2.05, 3.95, 35.66], [-1.17, 3.89, 34.32], [-0.57, 6.84, 34.32], [-0.28, 2.42, 34.32], [-2.04, 9.66, 34.32], [-2.05, 3.94, 32.98], [-0.02, 7.53, 32.98], [-1.04, 1.22, 32.75], [-0.66, 9.43, 32.77], [-1.16, 3.84, 31.22], [-0.55, 6.78, 31.22], [-0.51, 1.94, 30.94], [-1.57, 9.53, 31.01], [-0.72, 9.47, 29.64], [-1.11, 1.2, 29.64], [0.18, 7.99, 29.69], [-2.59, 4.07, 29.66], [-1.55, 9.5, 28.28], [-0.59, 1.88, 28.23], [-0.58, 6.78, 28.19], [-1.1, 3.76, 28.42]], "relaxed_positions_A": [[-4.88, 6.72, 6.77], [-0.13, 4.67, 7.85], [-6.04, 8.77, 7.85], [2.68, 6.72, 7.82], [0.18, 2.02, 7.81], [-5.73, 11.41, 7.79], [-7.26, 6.72, 9.19], [-4.28, 6.71, 9.49], [-5.9, 11.46, 10.81], [0.01, 1.98, 10.81], [-5.94, 6.72, 10.77], [-5.91, 8.84, 10.76], [-0.0, 4.59, 10.76], [-4.44, 6.72, 12.28], [-7.39, 6.72, 12.28], [0.0, 4.73, 13.75], [-5.91, 8.7, 13.75], [-8.87, 6.72, 13.75], [0.0, 2.12, 13.75], [-5.91, 11.31, 13.75], [-7.39, 6.72, 15.23], [-4.44, 6.72, 15.23], [-5.91, 11.45, 16.71], [0.0, 1.98, 16.71], [-5.91, 6.72, 16.71], [-5.91, 8.83, 16.71], [0.0, 4.6, 16.71], [-4.44, 6.72, 18.19], [-7.39, 6.72, 18.19], [0.0, 4.73, 19.67], [-5.91, 8.7, 19.67], [0.0, 0.0, 19.67], [0.0, 2.12, 19.67], [-5.91, 11.31, 19.67], [-7.39, 6.72, 21.15], [-4.44, 6.72, 21.15], [-5.99, 11.49, 22.45], [0.18, 1.92, 22.7], [-5.89, 6.52, 22.67], [-5.85, 8.75, 22.82], [0.1, 4.67, 22.64], [-4.28, 6.39, 24.03], [-7.36, 6.44, 24.02], [0.33, 4.87, 25.48], [-6.04, 7.93, 25.68], [-0.82, 0.93, 26.03], [0.47, 2.31, 25.39], [-5.93, 12.64, 26.43], [-4.94, 5.36, 26.34], [1.03, 6.72, 6.77], [-6.04, 4.67, 7.85], [-0.13, 8.77, 7.85], [-3.23, 6.72, 7.82], [-2.77, 8.74, 7.81], [-2.77, 4.7, 7.79], [-1.35, 6.72, 9.19], [1.64, 6.71, 9.49], [-2.94, 4.74, 10.81], [-2.95, 8.69, 10.81], [-0.03, 6.72, 10.77], [0.0, 8.84, 10.76], [-5.92, 4.59, 10.76], [1.48, 6.72, 12.28], [-1.48, 6.72, 12.28], [-5.91, 4.73, 13.75], [0.0, 8.7, 13.75], [-2.96, 6.72, 13.75], [-2.96, 8.83, 13.75], [-2.96, 4.6, 13.75], [-1.48, 6.72, 15.23], [1.48, 6.72, 15.23], [-2.96, 4.73, 16.71], [-2.96, 8.7, 16.71], [0.0, 6.72, 16.71], [0.0, 8.83, 16.71], [-5.91, 4.6, 16.71], [1.48, 6.72, 18.19], [-1.48, 6.72, 18.19], [-5.91, 4.73, 19.67], [0.0, 8.7, 19.67], [-2.96, 6.72, 19.67], [-2.96, 8.83, 19.67], [-2.96, 4.6, 19.67], [-1.48, 6.72, 21.15], [1.48, 6.72, 21.15], [-2.84, 4.7, 22.48], [-3.07, 8.57, 22.57], [-0.04, 6.82, 22.73], [-0.23, 8.87, 22.58], [-3.02, 11.17, 22.46], [1.5, 7.02, 24.11], [-1.56, 6.61, 24.23], [-4.14, 11.1, 25.47], [-0.99, 9.31, 25.54], [-3.11, 6.2, 25.78], [-3.41, 8.28, 26.04], [-2.13, 4.41, 26.12], [0.19, 7.46, 26.52], [1.4, 4.96, 44.92], [-5.09, 10.08, 44.92], [-7.0, 9.81, 45.0], [-6.02, 12.95, 45.0], [-8.14, 6.18, 43.64], [-7.52, 9.14, 43.64], [-4.29, 11.42, 43.62], [-0.14, 5.24, 43.62], [-6.03, 12.94, 42.26], [-6.99, 9.82, 42.27], [-5.04, 10.2, 42.04], [1.27, 5.0, 42.04], [-5.14, 12.84, 40.49], [-7.51, 9.1, 40.49], [-4.52, 10.94, 40.28], [0.36, 5.12, 40.28], [1.24, 5.06, 38.93], [-5.06, 10.25, 38.93], [-6.74, 10.31, 38.93], [2.34, 6.36, 38.93], [0.36, 5.12, 37.59], [-4.52, 10.94, 37.58], [-7.51, 9.09, 37.39], [-5.14, 12.84, 37.38], [1.26, 5.01, 35.8], [-5.05, 10.21, 35.8], [-6.98, 9.82, 35.6], [-6.05, 12.95, 35.6], [-8.12, 6.18, 34.26], [-7.52, 9.13, 34.25], [-4.28, 11.43, 34.25], [-0.13, 5.24, 34.25], [-6.04, 12.96, 32.9], [-6.97, 9.83, 32.92], [-5.03, 10.21, 32.7], [1.28, 5.01, 32.72], [-5.15, 12.83, 31.13], [-7.5, 9.08, 31.18], [-4.53, 10.94, 30.92], [0.37, 5.08, 30.97], [1.17, 5.02, 29.56], [-5.03, 10.24, 29.55], [-6.73, 10.31, 29.58], [2.26, 6.34, 29.58], [0.27, 4.98, 28.26], [-4.44, 10.86, 28.2], [-7.68, 9.02, 28.43], [-5.1, 12.73, 28.21], [-5.5, 7.2, 44.92], [-3.12, 5.6, 44.92], [-5.03, 5.34, 45.0], [-4.05, 8.47, 45.0], [-3.21, 8.42, 43.64], [-5.55, 4.66, 43.64], [-2.31, 6.94, 43.62], [-7.04, 7.48, 43.62], [-4.06, 8.46, 42.26], [-5.02, 5.34, 42.27], [-3.07, 5.72, 42.04], [-5.63, 7.24, 42.04], [-3.17, 8.36, 40.49], [-5.54, 4.62, 40.49], [-2.55, 6.46, 40.28], [-6.54, 7.36, 40.28], [-5.66, 7.3, 38.93], [-3.09, 5.77, 38.93], [-4.77, 5.83, 38.93], [-4.56, 8.59, 38.93], [-6.54, 7.36, 37.59], [-2.55, 6.46, 37.58], [-5.54, 4.62, 37.39], [-3.17, 8.36, 37.38], [-5.64, 7.25, 35.8], [-3.07, 5.74, 35.8], [-5.01, 5.34, 35.6], [-4.07, 8.48, 35.6], [-3.2, 8.42, 34.26], [-5.55, 4.65, 34.25], [-2.31, 6.95, 34.25], [-7.03, 7.47, 34.25], [-4.06, 8.47, 32.9], [-5.0, 5.34, 32.91], [-3.06, 5.73, 32.68], [-5.62, 7.24, 32.72], [-3.16, 8.36, 31.12], [-5.54, 4.61, 31.13], [-2.55, 6.47, 30.88], [-6.53, 7.34, 30.96], [-5.69, 7.3, 29.59], [-3.1, 5.79, 29.52], [-4.79, 5.85, 29.59], [-4.59, 8.59, 29.57], [-6.61, 7.38, 28.27], [-2.6, 6.46, 28.14], [-5.42, 4.62, 28.11], [-3.17, 8.4, 28.06], [-3.53, 2.72, 44.92], [-1.15, 1.12, 44.92], [-0.1, 7.58, 45.0], [-2.08, 3.99, 45.0], [-1.24, 3.94, 43.64], [-0.62, 6.9, 43.64], [-0.34, 2.46, 43.62], [-2.11, 9.72, 43.62], [-2.09, 3.99, 42.26], [-0.09, 7.58, 42.27], [-1.1, 1.24, 42.04], [-0.7, 9.48, 42.04], [-1.2, 3.89, 40.49], [-0.61, 6.86, 40.49], [-0.58, 1.99, 40.28], [-1.61, 9.59, 40.28], [-3.69, 2.82, 38.93], [-1.12, 1.29, 38.93], [0.16, 8.07, 38.93], [-2.59, 4.12, 38.93], [-1.61, 9.59, 37.59], [-0.58, 1.98, 37.58], [-0.61, 6.86, 37.39], [-1.2, 3.89, 37.38], [-0.71, 9.49, 35.8], [-1.1, 1.26, 35.8], [-0.08, 7.58, 35.6], [-2.1, 4.0, 35.6], [-1.23, 3.94, 34.26], [-0.62, 6.89, 34.25], [-0.34, 2.47, 34.25], [-2.1, 9.71, 34.25], [-2.09, 3.99, 32.9], [-0.08, 7.58, 32.91], [-1.1, 1.27, 32.69], [-0.7, 9.48, 32.71], [-1.22, 3.89, 31.1], [-0.61, 6.82, 31.15], [-0.57, 1.99, 30.87], [-1.61, 9.59, 30.95], [-0.77, 9.53, 29.57], [-1.18, 1.27, 29.55], [0.11, 8.05, 29.63], [-2.63, 4.13, 29.57], [-1.59, 9.56, 28.21], [-0.69, 1.93, 28.14], [-0.62, 6.78, 28.14], [-1.39, 3.86, 27.96]], "largest_force_eV_per_A": 0.078}, "notes_on_the_results": {"warnings": ["Ba₂ZrO₄'s bare levels, and so the dipole, are those of its partly filled plane, and may be far from a real surface's. So may the line-up, where the crystals hardly bond.", "The joined cell has rearranged, moving an atom of O in Ba₂ZrO₄ by 1.6 Å, and another search could end elsewhere."]}, "run_times": ["structure search with the learned potential PET-MAD and D3 (242 atoms): 1,039 s on 16 vCPUs (AMD EPYC).", "r²SCAN+rVV10 potentials and edges of a bulk crystal in our DFT code, 2 runs (7 to 12 atoms): 5 to 8 s each on 16 vCPUs (AMD EPYC).", "HSE06 band edges of a bulk crystal in our DFT code, 2 runs (7 to 12 atoms): 9 s each on 16 vCPUs (AMD EPYC).", "r²SCAN+rVV10 relaxation of a slab in our DFT code, 3 runs (98 to 242 atoms): 79 to 1,357 s each on 16 vCPUs (AMD EPYC).", "r²SCAN+rVV10 single point of a slab in our DFT code, 3 runs (98 to 242 atoms): 72 to 436 s each on 16 vCPUs (AMD EPYC, Intel Xeon)."]}